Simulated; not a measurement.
{"formula": "CuTa2F12", "space_group": "P-1", "property": "phonon spectrum", "method": {"name": "harmonic phonons by finite displacements in r²SCAN+rVV10", "program": "The DFT code for the forces and phonopy 4.13 for the interpolation, with our own scripts for the force constants and sums", "known_error": "In our tests of r²SCAN on magnetic insulators, mostly with a U, the highest optical frequency at Γ, without any longitudinal shift, was typically 1% from the measured one and at worst 35% (17 crystals), and the entropy, which lacks the spins' part, up to 22% too low (4)."}, "notes": ["The force constants are from frozen waves at 8 distinct wavevectors, on a superlattice that is at least 9 Å across.", "The LO–TO splitting is from Born charges and ε∞ found by perturbation theory with PBEsol+U, on the crystal as relaxed in PBEsol+U, with a U of 7 eV on Cu, so the longitudinal modes and the highest frequency are less sure than the rest.", "The optical frequencies at Γ are without the shift of the longitudinal modes.", "The sums over the modes are given whether or not the crystal survives to each temperature, and leave out anharmonicity, thermal expansion and the spins' part.", "An instability between the calculated wavevectors could be missed, as could a weak one to a uniform strain.", "The Debye temperature is that of a Debye spectrum with the same mean frequency, and can lie far from the usual one, which rests on the sound waves.", "The dispersion's lines are in the reciprocal axes of the conventional cell, and run from Γ up to the wave that doubles the primitive cell. A point with * is interpolated, which is least sure for the lowest branches, and can make a real mode imaginary. At ζ = 0 the longitudinal modes have their shift for that direction. On a superlattice under 10 Å across, a low mode with * can be off by half or more, as one was in our test of HfVGe. Here the interpolation may well make the lowest modes too soft.", "Wavevectors q are in the reciprocal axes of the conventional cell.", "The values leave out spin–orbit coupling.", "The remaining notes are on the crystal's structure and ground state.", "Without a U, the gap in r²SCAN+rVV10 of a compound with moments on an open d shell can be several times too narrow.", "r²SCAN+rVV10 can choose the wrong magnetic order, or give one to a crystal that really has none."], "caution": "Some of these results are doubtful; see the notes after them.", "values": {"has_imaginary_modes": false, "highest_frequency_cm-1": 744, "optical_frequencies_at_gamma_cm-1": [60, 63, 82, 92, 99, 112, 113, 123, 132, 140, 154, 155, 160, 169, 179, 188, 193, 200, 206, 209, 247, 249, 255, 265, 282, 292, 310, 317, 349, 351, 405, 505, 513, 528, 573, 628, 662, 666, 678, 682, 732, 738], "highest_longitudinal_frequency_at_gamma_cm-1": 743, "frequencies_at_zone_boundary_cm-1": {"q = (0, 0, 1/2)": [27, 30, 42, 46, 53, 59, 93, 109, 117, 121, 121, 126, 139, 148, 155, 161, 171, 189, 189, 191, 202, 218, 235, 246, 246, 254, 272, 287, 290, 310, 316, 350, 356, 405, 505, 513, 541, 624, 628, 666, 669, 682, 690, 738, 744], "q = (1/2, 0, 0)": [42, 51, 63, 68, 73, 78, 80, 93, 98, 109, 114, 126, 129, 152, 164, 176, 177, 183, 185, 206, 218, 218, 228, 236, 254, 259, 261, 267, 279, 299, 309, 348, 373, 406, 504, 522, 579, 591, 620, 671, 674, 679, 699, 732, 732], "q = (1/2, 0, 1/2)": [43, 49, 60, 65, 72, 77, 84, 99, 99, 108, 111, 131, 132, 154, 156, 172, 175, 183, 188, 209, 216, 223, 229, 231, 250, 250, 269, 271, 280, 297, 311, 348, 374, 406, 504, 521, 565, 609, 613, 670, 674, 678, 702, 730, 736], "q = (0, 1/2, 1/2)": [47, 54, 62, 66, 68, 88, 100, 111, 111, 114, 129, 133, 136, 152, 159, 163, 176, 177, 194, 199, 217, 220, 228, 238, 244, 246, 264, 277, 286, 296, 317, 357, 364, 465, 506, 520, 539, 580, 624, 665, 678, 686, 714, 726, 733], "q = (0, 1/2, 0)": [51, 56, 57, 60, 76, 82, 99, 105, 116, 116, 130, 131, 141, 144, 157, 169, 174, 175, 196, 196, 213, 216, 226, 240, 248, 257, 264, 266, 290, 294, 317, 357, 364, 451, 505, 528, 532, 585, 624, 664, 678, 682, 717, 730, 732], "q = (1/2, 1/2, 0)": [52, 60, 61, 67, 69, 80, 95, 104, 109, 120, 122, 127, 136, 155, 162, 167, 177, 185, 194, 196, 210, 214, 230, 234, 244, 255, 271, 273, 286, 297, 309, 352, 373, 444, 504, 522, 541, 587, 622, 663, 664, 703, 706, 728, 732], "q = (1/2, 1/2, 1/2)": [54, 58, 64, 65, 70, 84, 98, 99, 105, 121, 121, 134, 136, 152, 154, 164, 181, 184, 194, 196, 207, 221, 229, 238, 251, 254, 258, 268, 292, 298, 311, 351, 373, 442, 505, 525, 538, 584, 624, 664, 665, 702, 704, 730, 731]}, "dispersion_cm-1": {"(ζ, 0, 0)": {"ζ = 0": [0, 0, 0, 60, 63, 82, 93, 99, 112, 113, 123, 132, 141, 154, 160, 165, 169, 185, 191, 193, 200, 209, 215, 248, 249, 255, 265, 284, 292, 310, 317, 350, 361, 405, 505, 513, 544, 619, 628, 666, 674, 682, 707, 733, 738], "ζ = 1/4*": [20, 27, 43, 61, 66, 77, 88, 97, 101, 107, 117, 136, 146, 148, 163, 170, 171, 182, 188, 202, 203, 212, 218, 241, 253, 258, 264, 277, 289, 304, 310, 349, 368, 405, 505, 519, 557, 607, 629, 668, 672, 679, 704, 734, 736], "ζ = 1/2": [42, 51, 63, 68, 73, 78, 80, 93, 98, 109, 114, 126, 129, 152, 164, 176, 177, 183, 185, 206, 218, 218, 228, 236, 254, 259, 261, 267, 279, 299, 309, 348, 373, 406, 504, 522, 579, 591, 620, 671, 674, 679, 699, 732, 732]}, "(0, ζ, 0)": {"ζ = 0": [0, 0, 0, 60, 63, 82, 92, 99, 112, 115, 123, 132, 140, 154, 156, 166, 169, 179, 193, 194, 204, 209, 228, 247, 249, 255, 270, 286, 292, 310, 317, 349, 351, 405, 513, 524, 545, 604, 628, 666, 669, 682, 716, 733, 738], "ζ = 1/4*": [30, 36, 59, 64, 69, 73, 95, 106, 109, 116, 124, 137, 143, 147, 156, 166, 171, 182, 191, 199, 208, 213, 230, 235, 248, 258, 264, 278, 291, 301, 318, 354, 357, 427, 509, 524, 541, 593, 627, 665, 674, 680, 717, 732, 735], "ζ = 1/2": [51, 56, 57, 60, 76, 82, 99, 105, 116, 116, 130, 131, 141, 144, 157, 169, 174, 175, 196, 196, 213, 216, 226, 240, 248, 257, 264, 266, 290, 294, 317, 357, 364, 451, 505, 528, 532, 585, 624, 664, 678, 682, 717, 730, 732]}, "(0, 0, ζ)": {"ζ = 0": [0, 0, 0, 60, 63, 82, 93, 99, 112, 113, 123, 132, 140, 154, 155, 162, 169, 183, 189, 193, 203, 209, 238, 249, 251, 255, 268, 282, 292, 310, 317, 350, 355, 405, 505, 513, 541, 627, 628, 666, 669, 682, 688, 738, 743], "ζ = 1/4*": [17, 19, 26, 54, 59, 70, 95, 103, 113, 116, 125, 130, 140, 150, 155, 163, 168, 186, 189, 194, 201, 214, 238, 243, 252, 254, 270, 284, 292, 310, 316, 350, 355, 405, 505, 513, 541, 626, 628, 666, 669, 682, 689, 738, 743], "ζ = 1/2": [27, 30, 42, 46, 53, 59, 93, 109, 117, 121, 121, 126, 139, 148, 155, 161, 171, 189, 189, 191, 202, 218, 235, 246, 246, 254, 272, 287, 290, 310, 316, 350, 356, 405, 505, 513, 541, 624, 628, 666, 669, 682, 690, 738, 744]}}, "density_of_states": {"bin_width_cm-1": 40, "percent_of_modes": [2, 10, 10, 10, 10, 10, 9, 7, 3, 2, 2, 1, 4, 2, 3, 2, 5, 4, 4]}, "mean_frequency_cm-1": 297, "mean_frequency_by_element_cm-1": {"Cu": 215, "Ta": 177, "F": 324}, "debye_temperature_of_the_mean_frequency_K": 569, "widest_gap_cm-1": 37, "branch_groups": [{"branches": 31, "range_cm-1": [0, 319], "kinetic_energy_percent": {"F": 76, "Ta": 16}}, {"branches": 2, "range_cm-1": [348, 374], "kinetic_energy_percent": {"F": 67, "Cu": 28}}, {"branches": 1, "range_cm-1": [404, 465], "kinetic_energy_percent": {"F": 96}}, {"branches": 5, "range_cm-1": [502, 654], "kinetic_energy_percent": {"F": 91}}, {"branches": 6, "range_cm-1": [661, 744], "kinetic_energy_percent": {"F": 92}}], "zero_point_energy_meV_per_atom": 55.2, "vibrational_free_energy_meV_per_atom": {"50 K": 55, "100 K": 52, "200 K": 37, "298 K": 15, "600 K": -93, "1000 K": -293}, "vibrational_entropy_J_per_K_mol_atoms": {"50 K": 3.1, "100 K": 8.6, "200 K": 18.5, "298 K": 26.0, "600 K": 41.5, "1000 K": 53.8}, "isochoric_heat_capacity_J_per_K_mol_atoms": {"50 K": 5.2, "100 K": 11.1, "200 K": 17.3, "298 K": 20.3, "600 K": 23.5, "1000 K": 24.4}, "isochoric_specific_heat_at_298_K_J_per_g_K": 0.466, "mean_on_site_force_constant_N_per_m": {"Cu": 228, "Ta": 743, "F": 169}, "rms_displacement_along_one_axis_at_298_K_Å": null, "rms_displacement_along_one_axis_at_0_K_Å": null, "rms_displacement_by_axis_at_298_K_Å": null}, "structure": {"cell": {"a": 4.951, "b": 5.317, "c": 8.668, "alpha": 75.48, "beta": 87.96, "gamma": 62.98}, "sites": [["Cu", "1a", 0, 0, 0], ["Ta", "2i", 0.2236, 0.5142, 0.728], ["F", "2i", 0.1943, 0.2554, 0.2778], ["F", "2i", 0.1874, 0.2486, 0.9313], ["F", "2i", 0.1938, 0.2623, 0.6244], ["F", "2i", 0.2497, 0.7437, 0.8729], ["F", "2i", 0.29, 0.7452, 0.5494], ["F", "2i", 0.3496, 0.7205, 0.2055]], "relaxed_in": "r²SCAN+rVV10", "starting_structure": "a guess, made by putting other elements into another crystal's structure, and relaxing or resizing it with learned potentials"}, "ground_state": {"method": "r²SCAN+rVV10", "program": "dft", "energy_above_hull_meV_per_atom": 0, "magnetic_order": "ferromagnetic", "kind_of_order_is_decided_in_this_method": false}, "notes_on_the_results": {"notes": ["No mode is imaginary at the wavevectors that were calculated. Between them the interpolation dips to 18i cm⁻¹ in a few modes, which is probably its own error. Calculated directly at q = (1/6, 0, 1/6), where it gave 15i, the lowest mode is 21 cm⁻¹. The interpolation dips at q = (0, 1/6, 1/3) too, where there is no direct result.", "The zone's boundary is listed only where a wave doubles the cell. The softest mode there has 54% of its kinetic energy on Ta, 34% on F and 11% on Cu, and moves the atoms mostly along b.", "The displacements are unsettled and may be far off, and the sums at 50 to 200 K are less sure than the rest, since they rest on the longest waves, which the interpolation makes too soft.", "The forces are those of its calculated ferromagnetic order at 0 K.", "The remaining notes are on the crystal's structure and ground state.", "The magnetic order is undecided, since the lowest states are too close to rank with confidence."]}, "run_times": {"this_property": ["r²SCAN+rVV10 single point, 241 runs (spin-polarised): from 12 s (15 atoms, 144 k-points) to 2.7 min (90 atoms, 24 k-points) on 16 vCPUs (AMD EPYC), summing to 3.4 h.", "PBEsol+U single point, 4 runs (15 atoms, spin-polarised): from 10 s (24 k-points, light settings) to 19 s (60 k-points) on 4 vCPUs (AMD EPYC), summing to 55 s.", "PBEsol+U search for the lowest filling of the orbitals, 2 runs (15 atoms, spin-polarised, light settings): 6 s (12 k-points) and 33 s (18 k-points) on 4 vCPUs (AMD EPYC).", "PBEsol+U relaxation, 3 runs (15 atoms, spin-polarised): from 10 s (48 k-points, 2 steps) to 29 s (60 k-points, 12 steps) on 16 vCPUs (AMD EPYC), summing to 58 s.", "PBEsol+U single point with band energies, 2 runs (15 atoms, 168 k-points, spin-polarised): 14 s (bands at 23 k-points) and 24 s (bands at 133 k-points) on 16 vCPUs (AMD EPYC).", "PBEsol+U DFPT permittivity and Born charges with their ground state (15 atoms, 48 k-points, further k-points of its own for the field's response, spin-polarised): 49 s on 16 vCPUs (AMD EPYC).", "phonopy, phonon spectrum and thermal properties from given force constants (15 atoms): 8 s on 4 vCPUs (AMD EPYC).", "phonopy, phonon density of states from given force constants (15 atoms): 4 s on 4 vCPUs (AMD EPYC).", "phonopy, phonon dispersion from given force constants (15 atoms): 2 s on 4 vCPUs (AMD EPYC).", "Together these used 55 vCPU-hours."]}}